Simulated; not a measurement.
{"formula": "RhPtSb2", "space_group": "P-3m1", "property": "orbital make-up of the electronic states", "method": {"name": "r²SCAN, with Löwdin's projections of the states", "program": "our DFT code", "known_error": "In our tests on 61 crystals, our DFT code and VASP agreed within 0.05 eV on a centre and 1 point on a share nine times in ten, but another choice of orbitals often changes a share by 10 to 60% of itself, and typically moves a centre by 0.1 eV, or by 0.3 for an early metal's d and 0.7 for a metal's p."}, "notes": ["Our DFT code projects the states on free atoms' orbitals, made orthogonal by Löwdin's method, and our own script averages over energy, so counts and shares are approximate.", "A shell's centre is the mean energy of the middle 80% of its filled states, over all its element's atoms, and its marks are the means around their 10% and 90% points. Its count includes its share of the bonds, so a formally empty shell has one too.", "Energies are from the Fermi level, and states are counted down to −12 eV, or −17 for Sb 5s and Sb 5p. A shell may have gaps between its marks, so its centre is a mean and needn't be a level. Weight in a distant band can pull a mark far out, and the centre too.", "Densities of states are of both spins, and are converged to about 5%, except beside narrow peaks and in dips. Those at the Fermi level are averaged over about 0.1 eV, so beside a steep edge they take in its tail.", "The rest of the states lies in shells that aren't named, such as most elements' outer s, or in no orbital, as between the atoms. Most metals' empty p shells aren't projected on, so their neighbours' counts and shares take in part of that weight.", "These states are calculated without spin–orbit coupling, which would split Pt 5d and Sb 5p."], "values": {"filled_shells": {"Rh 4d": {"electrons_per_atom": 8.5, "centre_eV": -2.84, "lower_mark_eV": -5.4, "upper_mark_eV": -1.2}, "Pt 5d": {"electrons_per_atom": 9.0, "centre_eV": -4.01, "lower_mark_eV": -5.9, "upper_mark_eV": -1.9}, "Sb 5s": {"electrons_per_atom": 1.7, "centre_eV": -10.12, "lower_mark_eV": -11.7, "upper_mark_eV": -4.1}, "Sb 5p": {"electrons_per_atom": 3.2, "centre_eV": -4.21, "lower_mark_eV": -6.8, "upper_mark_eV": -0.9}}, "states_at_the_fermi_level_per_eV_per_atom": 0.45, "mean_states_per_eV_per_atom_in_ranges_from_the_fermi_level": {"−1.5 to 0 eV": 0.49, "−0.3 to 0 eV": 0.47, "0 to 0.3 eV": 0.45, "0 to 1.5 eV": 0.44}, "shares_at_the_fermi_level_percent": {"Sb 5p": 42, "Rh 4d": 29, "Pt 5d": 16, "Sb 5s": 7, "the rest": 6}, "states_at_the_fermi_level_per_eV_per_atom_of_its_element": {"Rh 4d": 0.52, "Pt 5d": 0.29, "Sb 5s": 0.064, "Sb 5p": 0.37}}, "structure": {"cell": {"a": 4.073, "c": 5.548}, "sites": [["Rh", "1a", 0, 0, 0], ["Pt", "1b", 0, 0, 0.5], ["Sb", "2d", "1/3", "2/3", 0.2408]], "relaxed_in": "r²SCAN", "starting_structure": "a guess, made by putting other elements into another crystal's structure, and relaxing or resizing it with learned potentials"}, "ground_state": {"method": "r²SCAN", "program": "our DFT code", "energy_above_hull_meV_per_atom": 2, "magnetic_order": "none"}, "notes_on_the_results": {"notes": ["Within 1.5 eV of the Fermi level the density of states, per eV and atom and averaged over about 0.1 eV, is highest (0.64) at the lower end of that range. Within 1.5 eV of the Fermi level it is lowest (0.28) at +1.45 eV."]}, "run_times": {"this_property": ["Our DFT code, r²SCAN single point with density of states (4 atoms, 700 k-points, 4,332-point k-mesh for the density of states): 27 s on 4 vCPUs (AMD EPYC)."]}}